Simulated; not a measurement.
{"material": "F-43m InAs(110) on P-43m Cu₃TaS₄(110)", "family": "junctions of semiconductors and insulators", "design": {"substrate": "Cu3TaS4", "film": "InAs", "fit": 1}, "method": "One abrupt interface between two stoichiometric slabs in vacuum, at 0 K, with the film strained to the substrate. Indices are on the axes of each space group's standard setting. Each crystal was relaxed beforehand in r²SCAN+rVV10 in VASP. The learned potential PET-MAD ranked its faces and endings, and with D3 chose the arrangement, and but for magnetic metals and some other magnets set the film's thinning and inner displacements and each slab's far face, which DFT holds as they are. r²SCAN+rVV10 in our DFT code (PAW, 480 eV, dipole correction) relaxed up to 6 Å on each side of the interface, and the same atoms of each slab alone, for up to three pairs of endings. The values are those of the pair with the highest work of separation less the cost of its two cuts, which is the potential's less what the bare slabs gain in DFT. Band edges are those of the unstrained bulk crystals in HSE06, plus any spin–orbit shift from r²SCAN in VASP, lined up by the atoms' potentials in each slab's middle, and followed to the interface along any field there.", "check_against_measurements": {"summary": "The valence offsets were compared with published measurements on 103 pairs, whatever face was measured, and the conduction offsets on 40, many of them derived from measured gaps. They were 0.91 and 0.93 eV off (root mean square). Half of the valence offsets were within 0.38 eV, but 19 missed by over 1 eV, and the worst by 3.9 eV. Sorted afterwards, those with a face that is said to be made neutral by a partly filled plane, or with a warning of a field, did no better than predicting no change, and those with a gap of over 6 eV were about 1.2 eV off. The work and the dipole are unchecked. About a fifth of the library was added after this comparison: most of its magnets, ordered alloys and semimetals, every crystal of over 24 atoms, and those with Pr, Nd or a noble gas.", "properties": {"valence offset": {"bar": "missed, with a mean error in a change of 0.92 eV, against a bar of 0.35 and 1.76 for predicting no change", "least_change_taken_as_resolved": "0.95 eV"}, "conduction offset": {"bar": "missed, with a mean error in a change of 0.70 eV, against a bar of 0.35 and 1.42 for predicting no change", "least_change_taken_as_resolved": "0.95 eV"}}}, "known_limit": "Our DFT code often warns that a k-mesh, which is shifted off Γ, lacks the crystal's symmetry. For 107 bulk crystals with that warning, the HSE06 gaps were within 0.1 eV of VASP's. Its effect on the slabs is untested.", "warnings": ["Nothing tests how far the two crystals would react in time, or whether this interface could be grown. Other faces, endings or oxygen contents can give very different values."], "caution": "Some of these results are doubtful; see the notes after them.", "substrate": {"formula": "Cu3TaS4", "space_group": "P-43m", "lattice_lengths_A": [5.448, 5.448, 5.448], "face": "(110)", "cells_in_the_ending": 1, "outer_planes_before_relaxing": "CuS, CuTaS₂ at 1.9 Å (the cut goes through a plane of Cu₂S₂, and leaves it partly filled, with CuS)", "on_the_relaxed_bare_face": "each element's outermost atom lies at a depth of 0.0 Å for S, 0.3 Å for Cu and 1.8 Å for Ta", "hse06_gap_eV": 2.85, "r2scan_rvv10_gap_without_spin_orbit_coupling_eV": 2.06, "spin_orbit_coupling_included": true, "bare_ionisation_energy_eV": 6.73, "bare_electron_affinity_eV": 3.89}, "film": {"formula": "InAs", "space_group": "F-43m", "lattice_lengths_A": [6.088, 6.088, 6.088], "face": "(110)", "cells_in_the_ending": 1, "outer_planes_before_relaxing": "InAs, InAs at 2.2 Å", "on_the_relaxed_bare_face": "each element's outermost atom lies at a depth of 0.0 Å for As and 0.7 Å for In", "note": "The lattice lengths are the unstrained crystal's, and the bare levels the strained film's.", "hse06_gap_eV": 0.29, "r2scan_rvv10_gap_without_spin_orbit_coupling_eV": 0.12, "spin_orbit_coupling_included": true, "bare_ionisation_energy_eV": 5.21, "bare_electron_affinity_eV": 4.91}, "fit": "3 cells of InAs(110) on 2 of Cu₃TaS₄(110), with [1-1-2] along [1-10], in 84.0 Å² and 146 atoms; the film is strained by +3.3% and +3.3% in the plane and −2.2% along its normal", "values": {"valence_offset_eV": 0.7, "conduction_offset_eV": -1.86, "work_of_separation_J_per_m2": 0.72, "shortest_distance_across_A": 2.29, "interface_dipole_eV": -0.83, "alignment": "straddling (type I), with the lower conduction edge in InAs and the higher valence edge in InAs"}, "standard_errors": {}, "definitions": {"valence_offset_eV": "The film's valence edge less the substrate's.", "conduction_offset_eV": "The film's conduction edge less the substrate's.", "work_of_separation_J_per_m2": "The energy to part the interface into two relaxed slabs, with the film still strained.", "shortest_distance_across_A": "The shortest distance between an atom of the substrate and one of the film.", "interface_dipole_eV": "How far joining raises the film's levels against the substrate's, from where a common vacuum level puts them."}, "search": ["the learned potential PET-MAD, with D3's dispersion, relaxed 32 placings, and has a work of separation of 0.69 J/m² for this one", "Cu₃TaS₄ ends, before relaxing and in one cell of its face, in CuS, CuTaS₂ at 1.9 Å (the cut goes through a plane of Cu₂S₂, and leaves it partly filled, with CuS)", "InAs ends, before relaxing and in one cell of its face, in InAs, InAs at 2.2 Å"], "other_endings": [], "bonding": "shortest distance across 2.29 Å (As–Cu, the film's atom first); contacts within 1.17 times their covalent radii and 0.7 Å of both atoms' shortest: As–Cu 2.4 per nm² at 2.29–2.32 Å, In–S 2.4 per nm² at 2.55–2.83 Å", "structure": {"cell_A": [[0.0, 7.705, 0.0], [-10.896, 0.0, 0.0], [0.0, 0.0, 56.0]], "symbols": "Cu S Cu Ta S S S Cu Cu S Cu Ta S S S Cu Cu S Cu Ta S S S Cu Cu S Cu Ta S S S Cu Cu S Cu Ta S S S Cu Cu S Cu Ta S S S Cu Cu S Cu Ta S S S Cu Cu S Cu Ta S S S Cu Cu S Cu Ta S S S Cu Cu S Cu Ta S S S Cu In As In As In As In As In As In As In As In As In As In As In As In As In As In As In As In As In As In As In As In As In As In As In As In As In As In As In As In As In As In As In As In As In As", "substrate_atoms": 80, "positions_from_the_learned_potential_A": [[-2.48, 6.0, 7.34], [-1.28, 4.21, 6.89], [-5.43, 3.92, 8.81], [-2.71, 3.85, 8.71], [-4.05, 5.8, 8.89], [-4.08, 2.04, 8.75], [-1.41, 3.8, 10.62], [-2.8, 1.92, 10.67], [-2.67, 5.72, 10.74], [-1.39, 7.7, 10.74], [-5.45, 0.0, 12.62], [-2.72, 0.0, 12.62], [-4.06, 1.89, 12.62], [-4.06, 5.82, 12.62], [-1.39, 0.0, 14.51], [-2.72, 5.78, 14.55], [-2.72, 1.93, 14.55], [-1.39, 3.85, 14.59], [-5.45, 3.85, 16.47], [-2.72, 3.85, 16.47], [-4.06, 5.74, 16.47], [-4.06, 1.97, 16.47], [-1.39, 3.85, 18.36], [-2.72, 1.93, 18.4], [-2.72, 5.78, 18.4], [-1.39, 0.0, 18.44], [-5.45, 0.0, 20.33], [-2.72, 0.0, 20.33], [-4.06, 1.89, 20.33], [-4.06, 5.82, 20.33], [-1.38, 7.7, 22.2], [-2.57, 5.7, 22.21], [-2.83, 1.87, 22.24], [-1.41, 3.7, 22.19], [-5.27, 4.14, 24.06], [-2.59, 3.67, 24.21], [-3.6, 5.75, 24.28], [-4.19, 2.08, 24.05], [-1.54, 3.32, 26.28], [-2.37, 5.46, 26.17], [-7.93, 6.0, 7.34], [-6.72, 4.21, 6.89], [-10.88, 3.92, 8.81], [-8.16, 3.85, 8.71], [-9.49, 5.8, 8.89], [-9.53, 2.04, 8.75], [-6.86, 3.8, 10.62], [-8.24, 1.92, 10.67], [-8.12, 5.72, 10.74], [-6.84, 7.7, 10.74], [0.0, 0.0, 12.62], [-8.17, 0.0, 12.62], [-9.51, 1.89, 12.62], [-9.51, 5.82, 12.62], [-6.84, 0.0, 14.51], [-8.17, 5.78, 14.55], [-8.17, 1.93, 14.55], [-6.84, 3.85, 14.59], [0.0, 3.85, 16.47], [-8.17, 3.85, 16.47], [-9.51, 5.74, 16.47], [-9.51, 1.97, 16.47], [-6.84, 3.85, 18.36], [-8.17, 1.93, 18.4], [-8.17, 5.78, 18.4], [-6.84, 0.0, 18.44], [0.0, 0.0, 20.33], [-8.17, 0.0, 20.33], [-9.51, 1.89, 20.33], [-9.51, 5.82, 20.33], [-6.85, 0.01, 22.21], [-8.22, 5.77, 22.22], [-8.13, 2.02, 22.27], [-6.83, 3.94, 22.35], [-10.6, 3.69, 23.55], [-8.03, 4.06, 24.34], [-9.6, 5.69, 24.04], [-9.22, 2.04, 24.38], [-6.47, 4.96, 25.81], [-10.19, 3.27, 26.06], [-3.02, 1.26, 48.39], [-1.93, 6.65, 49.11], [-2.78, 5.47, 46.88], [-5.46, 5.52, 46.79], [-2.79, 1.6, 44.67], [-1.86, 6.77, 44.72], [-2.77, 5.47, 42.59], [-5.47, 5.51, 42.59], [-2.77, 1.62, 40.49], [-1.84, 6.79, 40.49], [-2.77, 5.47, 38.38], [-1.84, 2.94, 38.38], [-2.77, 1.62, 36.28], [-1.84, 6.79, 36.28], [-2.77, 5.47, 34.17], [-5.47, 5.51, 34.17], [-2.82, 1.6, 32.12], [-1.84, 6.8, 32.07], [-2.8, 5.52, 29.95], [-5.47, 5.49, 29.93], [-2.94, 1.67, 28.07], [-1.85, 6.92, 27.85], [-10.29, 6.4, 48.39], [-9.2, 4.09, 49.11], [-10.04, 2.9, 46.88], [-1.83, 2.95, 46.79], [-10.05, 6.74, 44.67], [-9.12, 4.2, 44.72], [-10.04, 2.9, 42.59], [-1.84, 2.94, 42.59], [-10.04, 6.75, 40.49], [-9.1, 4.22, 40.49], [-10.04, 2.9, 38.38], [-9.1, 0.37, 38.38], [-10.04, 6.75, 36.28], [-9.1, 4.22, 36.28], [-10.04, 2.9, 34.17], [-1.84, 2.94, 34.17], [-10.02, 6.74, 32.09], [-9.1, 4.21, 32.07], [-10.12, 2.85, 30.03], [-1.88, 2.99, 30.06], [-10.22, 6.48, 28.37], [-9.15, 4.12, 27.95], [-6.66, 3.83, 48.39], [-5.57, 1.52, 49.11], [-6.41, 0.33, 46.88], [-9.1, 0.39, 46.79], [-6.42, 4.17, 44.67], [-5.49, 1.63, 44.72], [-6.41, 0.33, 42.59], [-9.1, 0.37, 42.59], [-6.41, 4.18, 40.49], [-5.47, 1.65, 40.49], [-6.41, 0.33, 38.38], [-5.47, 5.51, 38.38], [-6.41, 4.18, 36.28], [-5.47, 1.65, 36.28], [-6.41, 0.33, 34.17], [-9.1, 0.37, 34.17], [-6.39, 4.18, 32.06], [-5.5, 1.62, 32.04], [-6.28, 0.35, 29.82], [-9.01, 0.4, 29.99], [-6.48, 3.85, 28.12], [-5.52, 1.47, 27.54]], "relaxed_positions_A": [[-2.48, 6.0, 7.34], [-1.28, 4.21, 6.89], [-5.43, 3.92, 8.81], [-2.71, 3.85, 8.71], [-4.05, 5.8, 8.89], [-4.08, 2.04, 8.75], [-1.41, 3.8, 10.62], [-2.8, 1.92, 10.67], [-2.67, 5.72, 10.74], [-1.39, 7.7, 10.74], [-5.45, 0.0, 12.62], [-2.72, 0.0, 12.62], [-4.06, 1.89, 12.62], [-4.06, 5.82, 12.62], [-1.39, 0.0, 14.51], [-2.72, 5.78, 14.55], [-2.72, 1.93, 14.55], [-1.39, 3.85, 14.59], [-5.45, 3.85, 16.47], [-2.72, 3.85, 16.47], [-4.06, 5.74, 16.47], [-4.06, 1.97, 16.47], [-1.39, 3.85, 18.36], [-2.72, 1.93, 18.4], [-2.72, 5.78, 18.4], [-1.39, 0.0, 18.44], [-5.45, 0.0, 20.33], [-2.72, 0.0, 20.33], [-4.06, 1.89, 20.33], [-4.06, 5.82, 20.33], [-1.38, 7.69, 22.2], [-2.56, 5.69, 22.22], [-2.83, 1.87, 22.24], [-1.4, 3.69, 22.18], [-5.27, 4.12, 24.09], [-2.58, 3.66, 24.21], [-3.6, 5.74, 24.27], [-4.18, 2.07, 24.07], [-1.56, 3.36, 26.3], [-2.39, 5.48, 26.17], [-7.93, 6.0, 7.34], [-6.72, 4.21, 6.89], [-10.88, 3.92, 8.81], [-8.16, 3.85, 8.71], [-9.49, 5.8, 8.89], [-9.53, 2.04, 8.75], [-6.86, 3.8, 10.62], [-8.24, 1.92, 10.67], [-8.12, 5.72, 10.74], [-6.84, 7.7, 10.74], [0.0, 0.0, 12.62], [-8.17, 0.0, 12.62], [-9.51, 1.89, 12.62], [-9.51, 5.82, 12.62], [-6.84, 0.0, 14.51], [-8.17, 5.78, 14.55], [-8.17, 1.93, 14.55], [-6.84, 3.85, 14.59], [0.0, 3.85, 16.47], [-8.17, 3.85, 16.47], [-9.51, 5.74, 16.47], [-9.51, 1.97, 16.47], [-6.84, 3.85, 18.36], [-8.17, 1.93, 18.4], [-8.17, 5.78, 18.4], [-6.84, 0.0, 18.44], [0.0, 0.0, 20.33], [-8.17, 0.0, 20.33], [-9.51, 1.89, 20.33], [-9.51, 5.82, 20.33], [-6.85, 0.03, 22.21], [-8.21, 5.75, 22.22], [-8.1, 2.02, 22.27], [-6.83, 3.94, 22.34], [-10.6, 3.73, 23.56], [-8.03, 4.08, 24.35], [-9.6, 5.72, 24.03], [-9.23, 2.05, 24.34], [-6.47, 4.95, 25.84], [-10.2, 3.27, 26.05], [-3.02, 1.26, 48.42], [-1.93, 6.66, 49.13], [-2.78, 5.47, 46.9], [-5.46, 5.53, 46.81], [-2.78, 1.61, 44.69], [-1.86, 6.77, 44.74], [-2.77, 5.47, 42.62], [-5.47, 5.51, 42.62], [-2.77, 1.62, 40.51], [-1.84, 6.8, 40.51], [-2.77, 5.47, 38.41], [-1.84, 2.94, 38.41], [-2.77, 1.62, 36.3], [-1.84, 6.8, 36.3], [-2.77, 5.47, 34.2], [-5.47, 5.51, 34.2], [-2.82, 1.62, 32.13], [-1.83, 6.81, 32.09], [-2.79, 5.53, 29.96], [-5.47, 5.49, 29.95], [-2.96, 1.66, 28.07], [-1.86, 6.92, 27.86], [-10.29, 6.4, 48.42], [-9.2, 4.09, 49.13], [-10.04, 2.91, 46.9], [-1.83, 2.96, 46.81], [-10.05, 6.75, 44.69], [-9.12, 4.2, 44.74], [-10.04, 2.91, 42.62], [-1.84, 2.94, 42.62], [-10.04, 6.76, 40.51], [-9.1, 4.23, 40.51], [-10.04, 2.91, 38.41], [-9.1, 0.38, 38.41], [-10.04, 6.76, 36.3], [-9.1, 4.23, 36.3], [-10.04, 2.91, 34.2], [-1.84, 2.94, 34.2], [-10.02, 6.75, 32.1], [-9.1, 4.21, 32.09], [-10.13, 2.87, 30.04], [-1.89, 3.0, 30.06], [-10.22, 6.48, 28.37], [-9.17, 4.12, 27.95], [-6.65, 3.83, 48.42], [-5.56, 1.52, 49.13], [-6.41, 0.34, 46.9], [-9.09, 0.39, 46.81], [-6.42, 4.18, 44.69], [-5.49, 1.64, 44.74], [-6.4, 0.34, 42.62], [-9.1, 0.38, 42.62], [-6.4, 4.19, 40.51], [-5.47, 1.66, 40.51], [-6.4, 0.34, 38.41], [-5.47, 5.51, 38.41], [-6.4, 4.19, 36.3], [-5.47, 1.66, 36.3], [-6.4, 0.34, 34.2], [-9.1, 0.38, 34.2], [-6.39, 4.18, 32.08], [-5.5, 1.63, 32.06], [-6.29, 0.35, 29.83], [-9.02, 0.41, 30.01], [-6.49, 3.84, 28.13], [-5.54, 1.45, 27.54]], "largest_force_eV_per_A": 0.023}, "notes_on_the_results": {"warnings": ["Cu₃TaS₄'s bare levels, and so the dipole, are those of its partly filled plane, and may be far from a real surface's. So may the line-up, where the crystals hardly bond.", "r²SCAN all but closes InAs's gap, so its edges are less sure.", "The joined cell has rearranged, moving an atom of Cu in Cu₃TaS₄ by 3.2 Å, and another search could end elsewhere.", "Alone, the slab of Cu₃TaS₄ has rearranged, moving an atom of Cu by 3.8 Å. Its bare levels are that slab's, and the work is measured against it."]}, "run_times": ["structure search with the learned potential PET-MAD and D3 (146 atoms): 259 s on 16 vCPUs (AMD EPYC).", "r²SCAN+rVV10 potentials and edges of a bulk crystal in our DFT code, 2 runs (2 to 8 atoms): 4 to 9 s each on 16 vCPUs (AMD EPYC).", "HSE06 band edges of a bulk crystal in our DFT code, 2 runs (2 to 8 atoms): 6 to 15 s each on 16 vCPUs (AMD EPYC).", "r²SCAN+rVV10 relaxation of a slab in our DFT code, 3 runs (66 to 146 atoms): 84 to 380 s each on 16 vCPUs (Intel Xeon).", "r²SCAN+rVV10 single point of a slab in our DFT code, 3 runs (66 to 146 atoms): 88 to 286 s each on 16 vCPUs (Intel Xeon)."]}